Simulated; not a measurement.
{"property": "local vibrational modes of a defect", "host": "silicon", "formula": "Si", "defect": "In on a site of Si paired with an interstitial C", "symbol": "In_Si–C_i", "charge": "-1", "space_group_of_the_host": "Fd-3m", "series": ["Local modes of an interstitial C paired with another defect, in silicon", "Local modes of In_Si–C_i in silicon, by charge", "Local modes of In_Si–C_i(-1) across hosts"], "method": "Every value is calculated by DFT, and not measured, in the plane-wave PAW program VASP 6.6.1, and is in the meta-GGA r²SCAN unless it's under another method's name. The cell has 216 sites, on the lattice of r²SCAN in our DFT code, with one mean-value k-point, a cutoff of 500 eV and the PAW files C_GW_new, In_d and Si. Its charge has a uniform background, and its forces no correction for that. Each run began with a rough one in PBEsol, from neutral atoms, whose mismatch in charge can set off a BRMIX warning there. The form and spin that it starts from were the lowest at this charge in HSE06, in a search of many sites, shapes and spins in our DFT code, on an earlier build, in which this charge is stable for some Fermi levels. That leaves out states whose carrier spreads into the host's bands. Such a search misses a lower form in about 4% of cases. r²SCAN relaxed that start, and moved the light atom (C#1) by ±0.02 Å along three axes. The other force constants began as the perfect supercell's in r²SCAN, with guessed springs for new bonds. Those that a local mode needs were then calculated, by further moves along it, until at least 95% of it lay along calculated moves. That analysis is by our own code. To compare methods, r²SCAN, the screened hybrid HSE06 and the GGAs PBEsol and RPBE were each set to relax the defect in a cell of 64 sites with one k-point, and to move it there along the highest of those modes, up to three (only the highest of a degenerate set), allowing for a small change in their shape. All keep that one lattice. Each method's own would change its values. There is no dispersion term, spin–orbit coupling, temperature or zero-point expansion of the lattice.", "lab_check": "For modes of heavier atoms, r²SCAN passed a check against 45 measured lines in semiconductors, with none in an oxide. It found no mode for one. Its harmonic values of the rest were 2.0% off on average and 9% at worst, and its changes between defects in one host were 8% off, with the right sign in 269 of the 270 that were over 3%. HSE06 was about 2% off, and PBEsol and RPBE 3 to 4% too low. Over both H and heavier atoms, 45 isotope shifts were 4.6% off. Most of the measured lines were read in abstracts, reviews and tables, and no mode in a gap of the host's bands was among them.", "known_error": "In four defects in silicon, a 2×2×2 k-mesh changed the local modes in this cell by at most 1.3%. But it changed the two of H beside Pt by 6% and 25%, and H beside Ag didn't converge on it, so a defect with a deep level and a soft bond can be much further off. Harder PAW files at 950 eV changed 115 defects' modes by 0.5% on average and 7% at most. Moving every atom changed three defects' by at most 0.2%. A mode near a band's edge can count as local in one cell and not in another, and one can be missed if it's weakly localised, above all in a gap, or if it lies mostly on a displaced neighbour. Under 1,000 cm⁻¹ HSE06's values, which come from its forces, are now and then rough. ", "definitions": "A local mode here lies outside the perfect crystal's phonon bands (over 1% above their top, or in a gap and 2.5% clear of them), and has at least 30% of its kinetic energy on the light atoms and their neighbours. The defect's other atoms may have modes of their own, which are given apart, and only where they were calculated and lie over 2% above the bands. The point group is that of the atoms within about 3 Å of the defect, to 0.05 Å. Modes that it makes degenerate are given as one, at their mean, since the cell's shape and its k-points can split them, and can lower the point group too. Wavenumbers are harmonic unless they're called anharmonic, and are for each element's commonest isotope. Whether a mode shows in infrared absorption or Raman scattering isn't calculated. A light atom's force constants and own wavenumbers are with every other atom held, along its three principal axes, and aren't lines of a spectrum. Its quartiles are those of the wavenumbers among which its kinetic energy along that axis is shared once all atoms move. Inside the host's bands these are rough, since they rest mostly on the perfect crystal's force constants, and are no sharp lines. A small v is a vacancy.", "structure_in_r²SCAN": {"shape": "One C lies between the sites, with 3 Si at 1.76 to 1.78 Å. One In lies 0.38 Å from a 4-fold site of Si, with 5 Si at 2.54 to 3.06 Å. Those two atoms are 3.88 Å apart. Of the host's other atoms, these have drawn apart: Si–Si from 2.36 to 3.18 Å.", "point_group": "Cs", "atoms_Å": {"C#1": "0.000 0.000 0.000", "Si#2": "0.474 -0.476 1.625", "Si#3": "-1.196 1.219 -0.489", "Si#4": "1.189 -1.172 -0.626", "In#5": "2.624 -2.609 1.169"}, "largest_force_left_eV/Å": 0.006}, "electrons_in_r²SCAN": {"net_spin_μB": 0, "least_gap_within_one_spin_at_the_k_point_eV": 0.68, "energies_of_other_net_spins_above_it_unrelaxed_with_64_sites_and_one_k_point_eV": {"2 μB": 0.65}}, "top_of_the_host's_phonon_bands_in_r²SCAN": "519 cm⁻¹, from the force constants of a perfect cell of 216 sites.", "local_modes": [{"r²SCAN_wavenumber_cm⁻¹": 1103, "degeneracy": 1, "lies": "112% above the host's phonon bands", "shares_of_its_kinetic_energy": {"C#1": 0.83, "Si#3": 0.07, "Si#2": 0.05, "Si#4": 0.04}, "moves_for_a_longest_of_1": {"C#1": "0.65 -0.66 0.37", "Si#2": "-0.04 0.04 -0.15", "Si#3": "-0.13 0.13 -0.05", "Si#4": "-0.10 0.10 0.05"}, "changes_of_bonds_with_those_moves": {"C#1–Si#2": -0.86, "C#1–Si#3": 1.19, "C#1–Si#4": -0.88}, "direction_of_C#1's_move": "13° from a ⟨111⟩ direction", "isotopes_in_r²SCAN": [{"change": "¹³C in place of ¹²C at C#1", "wavenumber_cm⁻¹": 1067, "shift_cm⁻¹": -36.1}], "by_method_with_64_sites_and_one_k_point_cm⁻¹": {"r²SCAN": 1114, "HSE06": 1127, "PBEsol": 1085, "RPBE": 1087}, "methods'_range_as_%_of_their_mean": 3.8}, {"r²SCAN_wavenumber_cm⁻¹": 814, "degeneracy": 1, "lies": "57% above the host's phonon bands", "shares_of_its_kinetic_energy": {"C#1": 0.71, "Si#2": 0.19, "Si#4": 0.09}, "moves_for_a_longest_of_1": {"C#1": "0.28 -0.27 -0.92", "Si#2": "0.06 -0.07 0.32", "Si#3": "-0.04 0.04 -0.01", "Si#4": "-0.15 0.15 0.10"}, "changes_of_bonds_with_those_moves": {"C#1–Si#2": 1.04, "C#1–Si#3": 0.18, "C#1–Si#4": -0.92}, "direction_of_C#1's_move": "23° from a ⟨100⟩ direction", "isotopes_in_r²SCAN": [{"change": "¹³C in place of ¹²C at C#1", "wavenumber_cm⁻¹": 792, "shift_cm⁻¹": -22.7}, {"change": "³⁰Si in place of ²⁸Si at Si#2", "wavenumber_cm⁻¹": 809, "shift_cm⁻¹": -5.1}], "by_method_with_64_sites_and_one_k_point_cm⁻¹": {"r²SCAN": 825, "HSE06": 836, "PBEsol": 800, "RPBE": 798}, "methods'_range_as_%_of_their_mean": 4.6}, {"r²SCAN_wavenumber_cm⁻¹": 545, "degeneracy": 1, "lies": "5% above the host's phonon bands", "motion": "It's mostly a motion of other atoms, with under a tenth of its kinetic energy on C#1.", "shares_of_its_kinetic_energy": {"Si#3": 0.34, "Si#4": 0.33, "Si#2": 0.19}, "moves_for_a_longest_of_1": {"C#1": "0.02 -0.06 0.22", "Si#2": "0.04 -0.09 0.73", "Si#3": "-0.67 0.71 -0.22", "Si#4": "0.56 -0.54 -0.61"}, "changes_of_bonds_with_those_moves": {"C#1–Si#2": 0.49, "C#1–Si#3": 1.11, "C#1–Si#4": 0.97}, "by_method_with_64_sites_and_one_k_point_cm⁻¹": {"r²SCAN": 551, "HSE06": 558, "PBEsol": 534, "RPBE": 539}, "methods'_range_as_%_of_their_mean": 4.4}], "light_atoms_in_r²SCAN": [{"atom": "C#1", "neighbours_Å": {"Si#2": 1.758, "Si#3": 1.777, "Si#4": 1.783}, "principal_axes": [{"axis": "-0.66 0.66 -0.36", "force_constant_eV/Å²": 45.3, "own_wavenumber_cm⁻¹": 1014, "quartiles_cm⁻¹": [1100, 1100, 1100]}, {"axis": "-0.26 0.25 0.93", "force_constant_eV/Å²": 21.8, "own_wavenumber_cm⁻¹": 702, "quartiles_cm⁻¹": [370, 810, 810]}, {"axis": "0.71 0.71 0.01", "force_constant_eV/Å²": 1.74, "own_wavenumber_cm⁻¹": 198, "quartiles_cm⁻¹": [120, 190, 230]}]}], "bonds_by_method_with_64_sites_and_one_k_point_Å": {"mean from C#1 to Si#2, Si#3 and Si#4": {"r²SCAN": 1.769, "HSE06": 1.766, "PBEsol": 1.781, "RPBE": 1.781}}, "host_crystal": {"primitive_cell_Å": ["0.0000 2.7221 -2.7221", "-2.7221 -2.7221 0.0000", "0.0000 2.7221 2.7221"], "supercell_matrices": {"216 sites": [[-3, -6, -3], [-3, 0, 3], [-3, 0, -3]], "64 sites": [[-2, -4, -2], [-2, 0, 2], [-2, 0, -2]]}}, "run_times": ["r²SCAN relaxation, force constants and local modes, in VASP, in the main cell (217 atoms): 3,615 s on 32 vCPUs (AMD EPYC).", "r²SCAN relaxation and displacements, in VASP, in the small cell (65 atoms): 361 s on 16 vCPUs (Intel Xeon).", "HSE06 relaxation and displacements, in VASP, in the small cell (65 atoms): 628 s on 16 vCPUs (AMD EPYC).", "PBEsol relaxation and displacements, in VASP, in the small cell (65 atoms): 105 s on 16 vCPUs (Intel Xeon).", "RPBE relaxation and displacements, in VASP, in the small cell (65 atoms): 191 s on 16 vCPUs (AMD EPYC).", "r²SCAN single point at another spin, in VASP, in the small cell (65 atoms): 72 s on 16 vCPUs (AMD EPYC)."]}